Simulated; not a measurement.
{"material": "Pnma MoO₃(100) on Fddd RuGa₂(001)", "family": "junctions of semiconductors and insulators", "design": {"substrate": "RuGa2", "film": "MoO3", "fit": 1}, "method": "One abrupt interface between two stoichiometric slabs in vacuum, at 0 K, with the film strained to the substrate. Indices are on the axes of each space group's standard setting. Each crystal was relaxed beforehand in r²SCAN+rVV10 in VASP. The learned potential PET-MAD ranked its faces and endings, and with D3 chose the arrangement, and but for magnetic metals and some other magnets set the film's thinning and inner displacements and each slab's far face, which DFT holds as they are. r²SCAN+rVV10 in our DFT code (PAW, 480 eV, dipole correction) relaxed up to 6 Å on each side of the interface, and the same atoms of each slab alone, for up to three pairs of endings. The values are those of the pair with the highest work of separation less the cost of its two cuts, which is the potential's less what the bare slabs gain in DFT. Band edges are those of the unstrained bulk crystals in HSE06, plus any spin–orbit shift from r²SCAN in VASP, lined up by the atoms' potentials in each slab's middle, and followed to the interface along any field there.", "check_against_measurements": {"summary": "The valence offsets were compared with published measurements on 103 pairs, whatever face was measured, and the conduction offsets on 40, many of them derived from measured gaps. They were 0.91 and 0.93 eV off (root mean square). Half of the valence offsets were within 0.38 eV, but 19 missed by over 1 eV, and the worst by 3.9 eV. Sorted afterwards, those with a face that is said to be made neutral by a partly filled plane, or with a warning of a field, did no better than predicting no change, and those with a gap of over 6 eV were about 1.2 eV off. The work and the dipole are unchecked. About a fifth of the library was added after this comparison: most of its magnets, ordered alloys and semimetals, every crystal of over 24 atoms, and those with Pr, Nd or a noble gas.", "properties": {"valence offset": {"bar": "missed, with a mean error in a change of 0.92 eV, against a bar of 0.35 and 1.76 for predicting no change", "least_change_taken_as_resolved": "0.95 eV"}, "conduction offset": {"bar": "missed, with a mean error in a change of 0.70 eV, against a bar of 0.35 and 1.42 for predicting no change", "least_change_taken_as_resolved": "0.95 eV"}}}, "warnings": ["Nothing tests how far the two crystals would react in time, or whether this interface could be grown. Other faces, endings or oxygen contents can give very different values."], "caution": "Some of these results are doubtful; see the notes after them.", "substrate": {"formula": "RuGa2", "space_group": "Fddd", "lattice_lengths_A": [4.714, 8.158, 8.668], "face": "(001)", "cells_in_the_ending": 1, "outer_planes_before_relaxing": "RuGa₂, RuGa₂ at 2.2 Å", "on_the_relaxed_bare_face": "each element's outermost atom lies at a depth of 0.0 Å for Ga and 0.2 Å for Ru", "hse06_gap_eV": 0.59, "r2scan_rvv10_gap_without_spin_orbit_coupling_eV": 0.28, "spin_orbit_coupling_included": true, "bare_ionisation_energy_eV": 4.25, "bare_electron_affinity_eV": 3.66}, "film": {"formula": "MoO3", "space_group": "Pnma", "lattice_lengths_A": [13.616, 3.687, 3.901], "face": "(100)", "cells_in_the_ending": 1, "outer_planes_before_relaxing": "O, MoO at 1.8 Å, O at 2.2 Å", "on_the_relaxed_bare_face": "each element's outermost atom lies at a depth of 0.0 Å for O and 1.7 Å for Mo", "note": "The lattice lengths are the unstrained crystal's, and the bare levels the strained film's.", "hse06_gap_eV": 3.2, "r2scan_rvv10_gap_without_spin_orbit_coupling_eV": 2.25, "spin_orbit_coupling_included": true, "bare_ionisation_energy_eV": 9.64, "bare_electron_affinity_eV": 6.44}, "fit": "4 cells of MoO₃(100) on 3 of RuGa₂(001), with [02-1] along [010], in 57.7 Å² and 195 atoms; the film is strained by +4.5% and −4.1% in the plane and +0.6% along its normal", "values": {"valence_offset_eV": -3.68, "conduction_offset_eV": -1.06, "work_of_separation_J_per_m2": 0.95, "shortest_distance_across_A": 2.0, "interface_dipole_eV": 1.72, "alignment": "a broken gap (type III), with the lower conduction edge in MoO₃ and the higher valence edge in RuGa₂"}, "standard_errors": {"valence_offset_eV": 0.2, "conduction_offset_eV": 0.2, "interface_dipole_eV": 0.2}, "definitions": {"valence_offset_eV": "The film's valence edge less the substrate's.", "conduction_offset_eV": "The film's conduction edge less the substrate's.", "work_of_separation_J_per_m2": "The energy to part the interface into two relaxed slabs, with the film still strained.", "shortest_distance_across_A": "The shortest distance between an atom of the substrate and one of the film.", "interface_dipole_eV": "How far joining raises the film's levels against the substrate's, from where a common vacuum level puts them.", "standard_errors": "Rough allowances for tied endings, a field in a slab, charge in r²SCAN's bands or a semimetal's gap on the k-mesh. They aren't statistical, and leave out the method's own error."}, "search": ["the learned potential PET-MAD, with D3's dispersion, relaxed 48 placings, and has a work of separation of 1.23 J/m² for this one", "RuGa₂ ends, before relaxing and in one cell of its face, in RuGa₂, RuGa₂ at 2.2 Å", "MoO₃ ends, before relaxing and in one cell of its face, in O, MoO at 1.8 Å, O at 2.2 Å"], "other_endings": [], "bonding": "shortest distance across 2.00 Å (O–Ru, the film's atom first); contacts within 1.17 times their covalent radii and 0.7 Å of both atoms' shortest: O–Ru 5.2 per nm² at 2.00–2.11 Å, O–Ga 1.7 per nm² at 2.01 Å", "structure": {"cell_A": [[7.063, 4.082, 0.0], [-7.07, 4.082, 0.0], [0.0, 0.0, 57.6]], "symbols": "Ru Ga Ga Ru Ga Ga Ru Ga Ga Ru Ga Ga Ru Ga Ga Ru Ga Ga Ru Ga Ga Ru Ga Ga Ru Ga Ga Ru Ga Ga Ru Ga Ga Ru Ga Ga Ru Ga Ga Ru Ga Ga Ru Ga Ga Ru Ga Ga Ru Ga Ga Ru Ga Ga Ru Ga Ga Ru Ga Ga Ru Ga Ga Ru Ga Ga Ru Ga Ga Ru Ga Ga Ru Ga Ga Ru Ga Ga Ru Ga Ga Ru Ga Ga Ru Ga Ga Ru Ga Ga Ru Ga Ga Ru Ga Ga Ru Ga Ga O Mo O O O O Mo O O Mo O O O O Mo O O Mo O O O O Mo O O Mo O O O O Mo O O Mo O O O O Mo O O Mo O O O O Mo O O Mo O O O O Mo O O Mo O O O O Mo O O Mo O O O O Mo O O Mo O O O O Mo O O Mo O O O O Mo O O Mo O O O O Mo O", "substrate_atoms": 99, "positions_from_the_learned_potential_A": [[-1.19, 6.12, 7.09], [1.21, 4.74, 6.87], [1.13, 7.5, 6.87], [-2.36, 4.08, 9.22], [-0.01, 5.42, 9.14], [-4.72, 2.75, 9.14], [-0.0, 4.08, 11.36], [0.02, 6.8, 11.33], [2.33, 5.44, 11.33], [1.17, 6.12, 13.5], [-3.55, 3.39, 13.5], [-1.16, 4.77, 13.5], [-1.18, 6.12, 15.66], [1.19, 4.77, 15.66], [1.15, 7.47, 15.66], [-2.36, 4.08, 17.83], [-0.02, 5.43, 17.83], [-4.7, 2.73, 17.83], [-0.0, 4.08, 20.0], [0.01, 6.81, 20.0], [2.33, 5.43, 20.0], [1.17, 6.12, 22.17], [-3.55, 3.39, 22.17], [-1.16, 4.77, 22.17], [-1.18, 6.13, 24.31], [1.2, 4.77, 24.32], [1.17, 7.47, 24.33], [-2.37, 4.09, 26.45], [-0.03, 5.41, 26.47], [2.38, 6.78, 26.52], [-0.05, 4.08, 28.64], [0.07, 6.79, 28.64], [2.38, 5.39, 28.88], [1.17, 2.04, 7.09], [-3.5, 4.74, 6.87], [3.49, 3.42, 6.87], [-0.01, 8.16, 9.22], [-4.72, 5.42, 9.14], [4.7, 2.75, 9.14], [-4.72, 4.08, 11.36], [2.38, 2.72, 11.33], [-2.38, 5.44, 11.33], [3.53, 2.04, 13.5], [5.87, 3.39, 13.5], [1.19, 0.69, 13.5], [1.18, 2.04, 15.66], [-3.52, 4.77, 15.66], [3.51, 3.39, 15.66], [0.0, 0.0, 17.83], [2.34, 1.35, 17.83], [4.73, 2.73, 17.83], [-4.71, 4.08, 20.0], [2.37, 2.73, 20.0], [-2.38, 5.43, 20.0], [3.53, 2.04, 22.17], [5.87, 3.39, 22.17], [1.19, 0.69, 22.17], [1.18, 2.05, 24.31], [-3.52, 4.78, 24.32], [3.51, 3.39, 24.33], [-7.03, 4.09, 26.47], [2.35, 1.36, 26.49], [4.75, 2.75, 26.47], [-4.7, 4.08, 28.64], [2.37, 2.76, 28.72], [-2.36, 5.48, 28.66], [3.52, 6.12, 7.09], [5.92, 4.74, 6.87], [-1.22, 3.42, 6.87], [2.35, 4.08, 9.22], [4.7, 5.42, 9.14], [-0.01, 2.75, 9.14], [4.71, 4.08, 11.36], [-2.34, 2.72, 11.33], [-0.02, 1.36, 11.33], [-1.18, 2.04, 13.5], [1.16, 3.39, 13.5], [3.55, 4.77, 13.5], [-3.53, 2.04, 15.66], [-1.16, 0.69, 15.66], [-1.2, 3.39, 15.66], [2.35, 4.08, 17.83], [4.69, 5.43, 17.83], [0.02, 2.73, 17.83], [4.71, 4.08, 20.0], [-2.34, 2.73, 20.0], [-0.02, 1.35, 20.0], [-1.18, 2.04, 22.17], [1.16, 3.39, 22.17], [3.55, 4.77, 22.17], [3.53, 6.12, 24.31], [-1.14, 0.69, 24.33], [-1.2, 3.39, 24.32], [2.34, 4.08, 26.49], [4.69, 5.42, 26.48], [0.03, 2.72, 26.49], [4.75, 4.08, 28.57], [-2.37, 2.73, 28.63], [0.05, 1.37, 28.74], [-2.71, 4.64, 50.73], [-2.71, 4.87, 49.08], [-2.71, 6.59, 48.9], [-4.47, 4.46, 48.48], [4.36, 4.51, 46.64], [2.59, 2.38, 46.27], [2.59, 4.09, 46.05], [2.59, 4.28, 44.39], [-2.69, 6.42, 43.86], [-2.68, 6.21, 42.2], [4.42, 4.5, 41.95], [2.63, 2.54, 41.63], [-2.64, 6.55, 39.75], [-4.44, 4.6, 39.4], [2.67, 2.89, 39.16], [2.68, 2.68, 37.51], [-2.63, 4.76, 37.03], [-2.63, 4.94, 35.38], [4.43, 2.57, 35.12], [-4.38, 4.55, 34.67], [4.47, 4.54, 32.94], [2.64, 2.54, 32.26], [2.67, 4.25, 32.44], [2.64, 4.78, 30.76], [4.36, 4.64, 50.73], [4.36, 4.87, 49.08], [-2.71, 2.51, 48.9], [2.59, 4.46, 48.48], [-2.71, 4.51, 46.64], [2.59, 6.46, 46.27], [-4.47, 4.09, 46.05], [-4.48, 4.28, 44.39], [-2.69, 2.34, 43.86], [-2.67, 2.13, 42.2], [-2.65, 4.5, 41.95], [2.62, 6.63, 41.63], [-2.63, 2.47, 39.75], [2.63, 4.6, 39.4], [-4.4, 2.89, 39.16], [-4.39, 2.68, 37.51], [4.44, 4.76, 37.03], [4.46, 4.95, 35.38], [-2.61, 2.58, 35.13], [2.67, 4.53, 34.69], [-2.61, 4.63, 32.69], [2.7, 6.51, 32.71], [-4.4, 4.11, 32.38], [-4.53, 4.15, 30.66], [0.83, 0.56, 50.73], [0.83, 0.79, 49.08], [0.83, 2.51, 48.9], [6.13, 4.46, 48.48], [0.82, 4.51, 46.64], [-0.94, 2.38, 46.27], [-0.94, 4.09, 46.05], [-0.95, 4.28, 44.39], [0.85, 2.34, 43.86], [0.86, 2.13, 42.2], [0.89, 4.5, 41.95], [-0.91, 2.54, 41.63], [0.9, 2.47, 39.75], [6.16, 4.6, 39.4], [-0.86, 2.89, 39.16], [-0.86, 2.68, 37.51], [0.91, 0.67, 37.03], [0.91, 0.84, 35.37], [0.91, 2.55, 35.11], [6.21, 4.51, 34.75], [0.89, 4.6, 32.97], [-0.89, 2.42, 32.51], [-0.82, 4.12, 32.33], [-0.5, 4.25, 30.63], [0.83, 4.64, 50.73], [0.83, 4.87, 49.08], [0.82, 6.59, 48.9], [-0.94, 4.46, 48.48], [-6.24, 4.51, 46.64], [-0.94, 6.46, 46.27], [6.13, 4.09, 46.05], [6.12, 4.28, 44.39], [0.84, 6.42, 43.86], [0.86, 6.21, 42.2], [-6.18, 4.5, 41.95], [-0.91, 6.63, 41.63], [0.9, 6.55, 39.75], [-0.91, 4.6, 39.4], [-0.87, 6.97, 39.16], [-0.86, 6.76, 37.51], [0.91, 4.76, 37.03], [0.89, 4.96, 35.38], [0.91, 6.68, 35.14], [-0.88, 4.55, 34.72], [0.88, 0.51, 32.83], [-0.82, 6.54, 32.29], [6.19, 4.18, 32.28], [6.02, 4.5, 30.55]], "relaxed_positions_A": [[-1.19, 6.12, 7.09], [1.21, 4.74, 6.87], [1.13, 7.5, 6.87], [-2.36, 4.08, 9.22], [-0.01, 5.42, 9.14], [-4.72, 2.75, 9.14], [-0.0, 4.08, 11.36], [0.02, 6.8, 11.33], [2.33, 5.44, 11.33], [1.17, 6.12, 13.5], [-3.55, 3.39, 13.5], [-1.16, 4.77, 13.5], [-1.18, 6.12, 15.66], [1.19, 4.77, 15.66], [1.15, 7.47, 15.66], [-2.36, 4.08, 17.83], [-0.02, 5.43, 17.83], [-4.7, 2.73, 17.83], [-0.0, 4.08, 20.0], [0.01, 6.81, 20.0], [2.33, 5.43, 20.0], [1.17, 6.12, 22.17], [-3.55, 3.39, 22.17], [-1.16, 4.77, 22.17], [-1.16, 6.12, 24.33], [1.22, 4.77, 24.33], [1.19, 7.47, 24.33], [-2.34, 4.09, 26.48], [0.0, 5.43, 26.49], [2.4, 6.79, 26.53], [-0.06, 4.09, 28.66], [0.12, 6.81, 28.66], [2.43, 5.39, 28.88], [1.17, 2.04, 7.09], [-3.5, 4.74, 6.87], [3.49, 3.42, 6.87], [-0.01, 8.16, 9.22], [-4.72, 5.42, 9.14], [4.7, 2.75, 9.14], [-4.72, 4.08, 11.36], [2.38, 2.72, 11.33], [-2.38, 5.44, 11.33], [3.53, 2.04, 13.5], [5.87, 3.39, 13.5], [1.19, 0.69, 13.5], [1.18, 2.04, 15.66], [-3.52, 4.77, 15.66], [3.51, 3.39, 15.66], [0.0, 0.0, 17.83], [2.34, 1.35, 17.83], [4.73, 2.73, 17.83], [-4.71, 4.08, 20.0], [2.37, 2.73, 20.0], [-2.38, 5.43, 20.0], [3.53, 2.04, 22.17], [5.87, 3.39, 22.17], [1.19, 0.69, 22.17], [1.2, 2.05, 24.33], [-3.51, 4.78, 24.33], [3.53, 3.4, 24.33], [-7.01, 4.1, 26.48], [2.37, 1.37, 26.51], [4.77, 2.76, 26.48], [-4.68, 4.08, 28.67], [2.43, 2.78, 28.75], [-2.34, 5.48, 28.67], [3.52, 6.12, 7.09], [5.92, 4.74, 6.87], [-1.22, 3.42, 6.87], [2.35, 4.08, 9.22], [4.7, 5.42, 9.14], [-0.01, 2.75, 9.14], [4.71, 4.08, 11.36], [-2.34, 2.72, 11.33], [-0.02, 1.36, 11.33], [-1.18, 2.04, 13.5], [1.16, 3.39, 13.5], [3.55, 4.77, 13.5], [-3.53, 2.04, 15.66], [-1.16, 0.69, 15.66], [-1.2, 3.39, 15.66], [2.35, 4.08, 17.83], [4.69, 5.43, 17.83], [0.02, 2.73, 17.83], [4.71, 4.08, 20.0], [-2.34, 2.73, 20.0], [-0.02, 1.35, 20.0], [-1.18, 2.04, 22.17], [1.16, 3.39, 22.17], [3.55, 4.77, 22.17], [3.54, 6.12, 24.33], [-1.13, 0.69, 24.32], [-1.18, 3.39, 24.33], [2.39, 4.1, 26.53], [4.73, 5.43, 26.49], [0.05, 2.75, 26.49], [4.85, 4.08, 28.65], [-2.33, 2.72, 28.66], [0.12, 1.4, 28.69], [-2.81, 4.58, 50.67], [-2.81, 4.81, 49.02], [-2.81, 6.53, 48.83], [-4.58, 4.4, 48.42], [4.25, 4.45, 46.57], [2.49, 2.32, 46.2], [2.49, 4.03, 45.99], [2.48, 4.22, 44.32], [-2.79, 6.36, 43.79], [-2.78, 6.15, 42.13], [4.32, 4.44, 41.89], [2.52, 2.48, 41.56], [-2.74, 6.49, 39.68], [-4.54, 4.54, 39.34], [2.57, 2.83, 39.1], [2.57, 2.62, 37.44], [-2.73, 4.7, 36.97], [-2.73, 4.92, 35.31], [4.35, 2.55, 35.11], [-4.5, 4.54, 34.62], [4.33, 4.49, 33.06], [2.56, 2.51, 32.3], [2.56, 4.23, 32.44], [2.5, 4.77, 30.79], [4.25, 4.58, 50.67], [4.25, 4.81, 49.02], [-2.81, 2.45, 48.83], [2.49, 4.4, 48.42], [-2.81, 4.45, 46.57], [2.49, 6.4, 46.2], [-4.58, 4.03, 45.99], [-4.58, 4.22, 44.32], [-2.79, 2.28, 43.79], [-2.78, 2.07, 42.13], [-2.75, 4.44, 41.89], [2.52, 6.57, 41.56], [-2.74, 2.41, 39.68], [2.52, 4.54, 39.34], [-4.5, 2.83, 39.1], [-4.49, 2.62, 37.44], [4.34, 4.7, 36.97], [4.35, 4.92, 35.3], [-2.73, 2.56, 35.1], [2.57, 4.5, 34.71], [-2.7, 4.65, 32.75], [2.58, 6.53, 32.71], [-4.5, 4.15, 32.4], [-4.54, 4.19, 30.66], [0.72, 0.5, 50.67], [0.72, 0.73, 49.02], [0.72, 2.45, 48.83], [6.02, 4.4, 48.42], [0.72, 4.45, 46.57], [-1.04, 2.32, 46.2], [-1.05, 4.03, 45.99], [-1.05, 4.22, 44.32], [0.74, 2.28, 43.79], [0.76, 2.07, 42.13], [0.78, 4.44, 41.89], [-1.01, 2.48, 41.56], [0.8, 2.41, 39.68], [6.06, 4.54, 39.34], [-0.97, 2.83, 39.1], [-0.96, 2.62, 37.44], [0.81, 0.61, 36.97], [0.8, 0.83, 35.31], [0.8, 2.55, 35.11], [6.13, 4.5, 34.68], [0.8, 4.5, 33.08], [-1.06, 2.41, 32.42], [-0.93, 4.14, 32.34], [-0.56, 4.31, 30.64], [0.72, 4.58, 50.67], [0.72, 4.81, 49.02], [0.72, 6.53, 48.83], [-1.05, 4.4, 48.42], [-6.35, 4.45, 46.57], [-1.05, 6.4, 46.2], [6.02, 4.03, 45.99], [6.01, 4.22, 44.32], [0.74, 6.36, 43.79], [0.75, 6.15, 42.13], [-6.28, 4.44, 41.89], [-1.01, 6.57, 41.56], [0.79, 6.49, 39.68], [-1.01, 4.54, 39.34], [-0.97, 6.91, 39.1], [-0.96, 6.7, 37.44], [0.8, 4.7, 36.97], [0.79, 4.92, 35.31], [0.81, 6.64, 35.1], [-0.99, 4.5, 34.69], [0.76, 0.56, 32.77], [-0.87, 6.51, 32.41], [6.05, 4.15, 32.31], [5.59, 4.3, 30.61]], "largest_force_eV_per_A": 0.047}, "notes_on_the_results": {"warnings": ["The slab of RuGa₂ carries a field, by which its levels are put 0.17 eV lower at the interface than in its middle. The values are less sure for that.", "Alone, the slab of RuGa₂ has states deep in its gap, as a face that isn't fully reconstructed does. Its bare levels, the dipole and the work may therefore be far from a real surface's, and so may the line-up where the crystals hardly bond.", "The slab of MoO₃ carries a field, by which its levels are put 0.19 eV lower at the interface than in its middle. The values are less sure for that.", "In r²SCAN's narrower gaps the two crystals' bands overlap, so charge that passes between them may make the offsets too small."]}, "run_times": ["structure search with the learned potential PET-MAD and D3 (195 atoms): 635 s on 16 vCPUs (AMD EPYC).", "r²SCAN+rVV10 potentials and edges of a bulk crystal in our DFT code, 2 runs (6 to 16 atoms): 5 to 6 s each on 16 vCPUs (AMD EPYC).", "HSE06 band edges of a bulk crystal in our DFT code, 2 runs (6 to 16 atoms): 13 to 21 s each on 16 vCPUs (AMD EPYC, Intel Xeon).", "r²SCAN+rVV10 relaxation of a slab in our DFT code, 3 runs (96 to 195 atoms): 98 to 695 s each on 16 vCPUs (Intel Xeon).", "r²SCAN+rVV10 single point of a slab in our DFT code (195 atoms): 538 s on 60 vCPUs (Intel Xeon).", "r²SCAN+rVV10 single point of a slab in our DFT code, 2 runs (96 to 99 atoms): 104 to 163 s each on 16 vCPUs (AMD EPYC, Intel Xeon)."]}